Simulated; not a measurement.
{"reaction": "BH(CH3)2 + AlH3 → BH2CH3 + AlH2(CH3)", "what": "Exchange of ligands in the gas: CH3 on B changes places with H on the Al of AlH3.", "about": "One reaction of two uncharged molecules in the gas. The first is a precursor for atomic layer or chemical vapour deposition, a fragment of one or the product of its earlier exchanges, and the other a co-reactant, etchant, by-product or radical that it may meet. Such reactions run where doses overlap, and are only analogues of those on a surface. The reaction was listed by rule, so the same pair may react faster in another way, and its molecules may never have been made. Each is taken as a monomer, though some, such as BH3 and many of Al's, dimerise. Formulas show which atoms are joined, and no multiple bonds.", "method": {"program": "PySCF 2.15.1, in Gaussian basis sets with density fitting. Elements beyond Kr have scalar-relativistic core potentials, and lighter ones no relativity.", "search": "The learned potential OrbMol-v2 searched each molecule's shapes, conformers and spins. It sought the path from random guesses with the bonds half made, and by drawing the free molecules together, and followed each saddle down on both sides. Isomers of one complex are taken to interconvert freely.", "structures": "The lowest few forms of each molecule and the lowest path's saddles were relaxed in ωB97X-D3(BJ), in def2-TZVP with def2-SVP on C and H. So were that path's intermediates, and the reactants' complex and the deepest one where the potential binds them by over 34 kJ/mol, in one whole spin. That functional also gave the harmonic vibrations (by finite differences), the dipoles, the Mayer bond orders and the Hirshfeld charges, whose free atoms are spherical, spin-restricted Hartree–Fock ones.", "energies": "Single points on those structures in def2-TZVPD, with no counterpoise correction. ωB97M-V is the main method, and each molecule has the spin that is lowest in it. Open shells are unrestricted, and so is a singlet saddle, pair's complex or molecule with a partly filled d shell, where ωB97X-D3(BJ) finds that lower. Those states were tested for stability only in that functional, from which the others start. The d⁰ molecules of Cr, Ru and Os were tested too, unless a doubt says otherwise, but are taken as open shells only where all four functionals prefer that by 8 kJ/mol or more, since exact exchange favours it. Other singlet molecules are restricted and untested. r²SCAN has no exact exchange, and usually puts barriers too low. Spin–orbit coupling is left out, but for the levels of free O, OH and halogen atoms, which are from separate first-order PBE0 runs in our DFT code.", "CCSD(T)": "On restricted Hartree–Fock orbitals with a frozen core, in def2-TZVPP, plus MP2's change on going to def2-QZVPP. It isn't extrapolated to a complete basis. Transition metals' outer s and p shells, and the d shells of Ga to Br and In to I, are correlated in these valence bases with no counterpoise correction, which overbinds their saddles and complexes (by up to 26 kJ/mol, or 39%, in a few tests in MP2).", "thermal_terms": "Ideal gases at 1 bar, of rigid rotors with unscaled harmonic vibrations, each in one conformer. The entropy of modes under about 100 cm⁻¹ is damped by Grimme's formula. All the methods share these terms.", "rates": "Transition-state theory from the free reactants over each saddle, with Eckart's tunnelling. That is in series with their meeting, as hard spheres 5 Å across, and with the products' parting, by detailed balance with such a meeting (or for a single product, with its falling apart at kT/h). They're forward rates, in the limit of high pressure, with any complex in a steady state. An error of 10 kJ/mol changes one eightfold at 300 °C. The shared entropies' error can be tenfold too, and isn't in the spread."}, "known_errors": ["Against measurements on small molecules, ωB97M-V missed three of our five marks. Its reaction enthalpies are off by 7 kJ/mol on average (8%) in 27 cases with no transition metal, which passed, and by 20 (24%) in 14 with one, which missed. Its 16 rates of abstraction are off threefold on average, which passed. Its 12 other rates are off twentyfold, and their changes between like cases by 106%, which missed. The worst are its only two of transition metals: Ti(NMe2)4 with NH3 is ten million times too slow, for no known reason, and Fe(CO)4 with H2, which changes spin, 20,000 times too fast. Its 20 activation energies are off by 7 kJ/mol (42%), which missed. In that order CCSD(T), which lacks that Ti case, is off by 6%, 16%, elevenfold, eightfold and 21%. Four more cases have no calculated rate. Nearly all the rates are of silanes and germanes, and none is of Mo, W, Ru, Rh or Ir, nor of an exchange between centres, a silylation, an addition to an oxo or a transfer of O.", "In 47 random cases with a rate, most of them small, a separate search from other random starts gave one over ten times higher in 1 (2%), by 300,000 times, and over ten times lower in 2.", "DFT refines only the potential's lowest saddle for a stage, unless that fails. "], "molecules": {"BH(CH3)2": {"spin": "singlet", "reacting_bonds": ["B–C 1.57 Å, order 1.17"], "charges_e": ["B +0.19"], "dipole_D": 0.48, "symmetry_number": 2}, "AlH3": {"spin": "singlet", "reacting_bonds": ["Al–H 1.59 Å, order 0.95"], "charges_e": ["Al +0.49"], "dipole_D": 0.0, "symmetry_number": 6}, "BH2CH3": {"spin": "singlet", "reacting_bonds": ["B–H 1.20 Å, order 0.98"], "charges_e": ["B +0.18"], "dipole_D": 0.71, "symmetry_number": 1}, "AlH2(CH3)": {"spin": "singlet", "reacting_bonds": ["Al–C 1.95 Å, order 1.07"], "charges_e": ["Al +0.52"], "dipole_D": 0.82, "symmetry_number": 2}}, "reaction_enthalpy_at_298_K_kJ_mol": {"ωB97M-V": 11.1, "PW6B95-D3(BJ)": 10.9, "PBE0-D3(BJ)": 12.7, "r²SCAN-D4": 11.1, "CCSD(T)": 9.9, "range": "2.8 kJ/mol, 25% of their mean size", "signs": "agree"}, "of_which_zero_point_kJ_mol": 1.5, "reaction_entropy_at_298_K_J_mol_K": 21.4, "ωB97M-V_reaction_free_energy_at_1_bar_kJ_mol": {"100 °C": 3.1, "200 °C": 1.0, "300 °C": -1.1, "400 °C": -3.3}, "paths": [{"whole_spin": "singlet", "tries": 64, "path": "The lowest found. A lower one may exist.", "stages": [{"no_barrier": "On the potential the free reactants can fall together into the products' complex with no barrier. ωB97X-D3(BJ) single points at 21 places on that approach, from +2 to -117 kJ/mol over those molecules in their lowest spins, show none over 4 kJ/mol, though one between two of them wouldn't show, and that functional and basis tend to bind more than ωB97M-V does."}], "lowest_complexes_found": [{"what": "the products' complex", "enthalpy_over_the_free_reactants_at_298_K_kJ_mol": {"ωB97M-V": -128.4, "PW6B95-D3(BJ)": -138.8, "PBE0-D3(BJ)": -144.3, "r²SCAN-D4": -144.8, "range": "16.4 kJ/mol, 12% of their mean size", "signs": "agree"}, "entropy_at_298_K_J_mol_K": -150.3, "parting": ["B–C 3.54 Å, order 0.00", "Al–H 2.91 Å, order 0.00"], "forming": ["B–H 1.20 Å, order 0.99", "Al–C 1.94 Å, order 1.12"], "other_bonds_between_the_two": ["B–Al 2.19 Å, order 0.36", "B–H 1.30 Å, order 0.51", "H–Al 1.74 Å, order 0.44"], "charge_on_the_first_reactants_atoms_e": -0.27}, {"what": "the reactants' complex", "enthalpy_over_the_free_reactants_at_298_K_kJ_mol": {"ωB97M-V": -114.1, "PW6B95-D3(BJ)": -123.7, "PBE0-D3(BJ)": -131.0, "r²SCAN-D4": -129.3, "range": "16.9 kJ/mol, 14% of their mean size", "signs": "agree"}, "entropy_at_298_K_J_mol_K": -166.9, "parting": ["B–C 1.60 Å, order 1.23", "Al–H 1.72 Å, order 0.47"], "forming": ["B–H 1.32 Å, order 0.46", "Al–C 3.29 Å, order 0.00"], "other_bonds_between_the_two": ["B–Al 2.19 Å, order 0.37", "H–Al 1.72 Å, order 0.47"], "charge_on_the_first_reactants_atoms_e": -0.14}]}], "rates": {"no_saddle": "The methods enter only by the reaction's free energy, so their agreement says nothing of the rate's error.", "°C": [100, 200, 300, 400], "log10_rate_constant_cm3_per_molecule_and_s": {"ωB97M-V": [-9.8, -9.6, -9.4, -9.3], "PW6B95-D3(BJ)": [-9.8, -9.6, -9.4, -9.3], "PBE0-D3(BJ)": [-10.0, -9.7, -9.5, -9.4], "r²SCAN-D4": [-9.8, -9.6, -9.4, -9.3], "CCSD(T)": [-9.7, -9.5, -9.4, -9.3], "range": [0.3, 0.2, 0.1, 0.1]}, "ωB97M-V_log10_chance_per_collision": [-0.6, -0.4, -0.2, -0.2], "ωB97M-V_limited_at_300_°C_by": "the reactants' meeting, so this is only a ceiling, and the need to line up can make the real rate far lower"}, "doubts": ["Some of these results are doubtful; see the notes after them."], "notes_on_the_results": {"doubts": ["At 100 °C and 1 bar a complex's free energy in ωB97M-V is 72 kJ/mol under both the free reactants' and the products'. So once collisions have cooled it the pair can be held there, and the products may come far more slowly than this rate, which counts only free reactants."]}, "run_times": ["search over shapes, conformers and spins, with the learned potential OrbMol-v2, 4 runs (4 to 10 atoms): 13 to 23 s each on 4 vCPUs (AMD EPYC, Intel Xeon).", "ωB97X-D3(BJ) relaxations and vibrations, and single points in four functionals, in PySCF, 4 runs (4 to 10 atoms): 15 to 113 s each on 4 vCPUs (AMD EPYC, Intel Xeon).", "search for a reaction's path, with the learned potential OrbMol-v2 (14 atoms): 270 s on 16 vCPUs (AMD EPYC).", "ωB97X-D3(BJ) single points along a path, in PySCF (14 atoms): 71 s on 4 vCPUs (AMD EPYC).", "ωB97X-D3(BJ) relaxation of a complex, its vibrations, and single points in four functionals, in PySCF, 2 runs (14 atoms): 255 to 258 s each on 4 vCPUs (AMD EPYC).", "CCSD(T) in a triple-zeta basis, and MP2 in that and a quadruple-zeta one, in PySCF, 4 runs (4 to 10 atoms): 7 to 131 s each on 4 vCPUs (AMD EPYC)."]}